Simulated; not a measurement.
{"formula": "Sr8RhSi2O14", "space_group": "C2", "property": "surface energy and band edges", "of": {"face": "(0 0 1)", "terminations": ["Sr (out of SrO), with SrO at 0.57 Å beneath it as cut", "O (out of SrO), with O at 0.81 Å beneath it as cut"]}, "method": {"name": "r²SCAN on a slab", "program": "dft"}, "notes": ["The cut shares one plane's atoms unevenly between the two sides, and a face that ends in a whole plane can have very different values.", "The slab's two sides differ, so its energy and stress are their means, and any pair of numbers is in the order of the terminations.", "The slab is bare and stoichiometric. A learned potential (PET-OMat) chose its cut.", "The remaining notes are on the crystal's structure and ground state.", "r²SCAN can choose the wrong magnetic order, or give one to a crystal that really has none."], "caution": "Some of these results are doubtful; see the notes after them.", "structure": {"cell": {"a": 18.877, "b": 5.698, "c": 7.205, "beta": 110.23}, "sites": [["Sr", "4c", 0.0236, 0, 0.7987], ["Sr", "4c", 0.0908, 0.4817, 0.4563], ["Sr", "4c", 0.1654, 0.4992, 0.9897], ["Sr", "4c", 0.1849, 0.9949, 0.2896], ["Rh", "2a", 0, 0.501, 0], ["Si", "4c", 0.1737, 0.9726, 0.7063], ["O", "4c", 0.0386, 0.5042, 0.7549], ["O", "4c", 0.0775, 0.2596, 0.1345], ["O", "4c", 0.0773, 0.7383, 0.1336], ["O", "4c", 0.0908, 0.0212, 0.5383], ["O", "4c", 0.1742, 0.0292, 0.9283], ["O", "4c", 0.1965, 0.697, 0.6997], ["O", "4c", 0.2364, 0.1366, 0.6587]], "relaxed_in": "r²SCAN", "starting_structure": "a guess, made by putting other elements into another crystal's structure, and relaxing or resizing it with learned potentials", "slab": {"atoms": 150, "thickness_A": 20.3, "surface_cell": {"a": 9.86, "b": 11.4, "gamma": 106.8}}}, "values": {"mean_surface_energy_J_per_m2": null, "ionisation_energy_eV": null, "electron_affinity_eV": null}, "ground_state": {"method": "r²SCAN", "program": "dft", "energy_above_hull_meV_per_atom": 1, "magnetic_order": "antiferromagnetic"}, "notes_on_the_results": {"notes": ["As cut, the slab has an electric field inside, from a polar cut or from charge that passes between its sides, and it wasn't relaxed. Another termination of this face needn't have one. Such a field tilts a slab's levels, and makes its energy depend on its thickness. So its figures are unreliable, and none is given as a value.", "The cut breaks 24.2 Sr–O (2.39 to 3.13 Å) bonds per nm², besides 1.9 Sr–O (3.28 Å) contacts, for the two new faces together.", "The remaining notes are on the crystal's structure and ground state.", "Without a U, the gap in r²SCAN of a compound with moments on an open d shell can be several times too narrow.", "The ground state leaves out spin–orbit coupling, which is strong on Rh, and can change or remove the moments, and with them the order and any gap."], "on_the_method": {"known_error": "None applies, since it gives no value."}}, "run_times": {"this_property": ["The learned potential PET-OMat, first guess at the structure, which DFT may not use (50 atoms): 10 s on 4 vCPUs (AMD EPYC).", "The learned potential PET-OMat, screening and relaxations of candidate slabs, 9 runs: from 8 s (at most 96 atoms) to 34 min (at most 200 atoms, 13 faces) on 16 vCPUs, summing to 65 min.", "r²SCAN relaxation in a fixed cell, 6 runs (spin-polarised, cell with vacuum): from 5.5 min (150 atoms, 6 k-points, 6 steps) to 19 min (150 atoms, 8 k-points, 6 steps) on 16 vCPUs (Intel Xeon), summing to 71 min.", "r²SCAN single point, 21 runs (spin-polarised): from 86 s (50 atoms, 48 k-points) to 27 min (100 atoms, 48 k-points, cell with vacuum) on 16 vCPUs (Intel Xeon), summing to 2.6 h.", "r²SCAN single point, 3 runs (150 atoms, 30 k-points, spin-polarised, cell with vacuum): 13 to 23 min each on 32 vCPUs (Intel Xeon), summing to 52 min.", "r²SCAN single point with band energies, 5 runs (spin-polarised): from 29 s (50 atoms, 12 k-points, bands at 1 k-point) to 24 min (150 atoms, 9 k-points, bands at 14 k-points, cell with vacuum) on 16 vCPUs (Intel Xeon), summing to 65 min.", "HSE06 single point with band energies (50 atoms, 12 k-points, bands at 1 k-point, spin-polarised): 94 s on 32 vCPUs (Intel Xeon).", "HSE06 single point, 3 runs (100 atoms, spin-polarised, cell with vacuum): from 19 min (4 k-points) to 32 min (6 k-points) on 16 vCPUs (Intel Xeon), summing to 72 min.", "Together these used 143 vCPU-hours.", "These runs were for 5 cuts of its faces together."]}}